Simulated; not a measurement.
{"formula": "Mg6Ni7Al16", "space_group": "Fm-3m", "property": "plasma frequency and Fermi velocity", "method": {"name": "r²SCAN", "program": "The DFT code and BoltzTraP2 26.3.1", "known_error": "In our tests on 28 metals, its plasma frequencies missed the measured ones by 13% in the median and were mostly too high, most of all in the magnets Fe and FeSn, at 1.7 and 2.6 times the measured."}, "notes": ["BoltzTraP2 interpolated the bands from 145 irreducible k-points. The sums over the Fermi surface are at 300 K, without spin–orbit coupling. The plasma frequency is Drude's, unscreened. All electrons are taken to have one mean free path λ, which isn't calculated. Correlations that make electrons heavier are left out."], "structure": {"cell": {"a": 11.96}, "sites": [["Mg", "24e", 0.3062, 0, 0], ["Ni", "4a", 0, 0, 0], ["Ni", "24d", 0, 0.25, 0.25], ["Al", "32f", 0.1177, 0.1177, 0.1177], ["Al", "32f", 0.3318, 0.3318, 0.3318]], "relaxed_in": "r²SCAN", "starting_structure": "a guess, made by putting other elements into another crystal's structure, and relaxing or resizing it with learned potentials"}, "values": {"plasma_frequency_eV": 3.14, "rms_fermi_velocity_1e5_m_per_s": 4.31, "resistivity_times_mean_free_path_1e-16_ohm_m2": 23.5}, "ground_state": {"method": "r²SCAN", "program": "dft", "energy_above_hull_meV_per_atom": 0, "magnetic_order": "none"}, "notes_on_the_results": {"notes": ["On their own k-mesh, these sums have 0.30 states per eV and atom at the Fermi level."]}, "run_times": {"this_property": ["r²SCAN single point with band energies, 7 runs (29 atoms, 5×5×5 k-mesh): from 10 s (bands at 16 k-points) to 56 s (bands at 320 k-points) on 16 vCPUs (AMD EPYC), summing to 3.4 min.", "BoltzTraP2, band interpolation and Boltzmann transport, 4 runs (29 atoms, 9 bands): from 4 s (16 irreducible k-points) to 7 s (145 irreducible k-points) on 4 vCPUs, summing to 21 s.", "Together these used 55 vCPU-minutes."]}}